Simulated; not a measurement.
{"title": "Ordered monolayers of R–PO(OH)₂ (R = dodecyl) on bare RuAl(110)", "method": "Plane-wave PAW DFT in VASP 6.6.1, at 0 K with no vibrations. rev-vdW-DF2 relaxed the structures, and r²SCAN+rVV10, optB88-vdW and BEEF-vdW are single points on those. The three vdW-DFs use VASP's recommended PAW datasets at 500 eV, and r²SCAN+rVV10 harder ones at 600 eV. The single points have real-space projectors, a dipole correction and on a metal a finer mesh of k-points than the relaxations. Smearing is Gaussian, of 0.15 eV on a metal and otherwise 0.03, and energies are extrapolated to none. At each density, rigid molecules with extended chains were packed from random starts, the learned potential PET-MAD-S with D3 relaxed and varied the best of those, and DFT relaxed the lowest few. The free molecule is the lowest of up to four conformers, with its chain extended. A second search on the potential began from the lowest arrangements of the heads and their protons that it had found with ethyl tails.", "known_errors": "This kind of calculation missed our marks against measured monolayers, each of which was compared at its measured density, or else at the one with the lowest energy per molecule. For 33 layers the change of work function was off by 0.5 to 0.6 eV (69 to 87%, by the functional), mostly too negative, which is about as poor as guessing one value. Only 8 of those were measured from a clean face, and there rev-vdW-DF2 was off by 0.4 eV (56%). The tilts of 22 were off by 23° (109%), mostly too large. The thicknesses of 13 were off by 18%, and the densities of 18 by 19%, both mostly too small. The energies are unchecked. A second, harder search of 55 random layers found a packing over 0.1 eV lower for 3 of them, by up to 0.3 eV (16%). It moved their changes of work function, which depend strongly on the packing, by about 0.14 eV (12%) on average, and by up to 1.6 eV. Finer k-points moved 16 layers' energies by at most 0.02 eV (0.3% on average). The layer is a perfect crystal with at most three molecules in its cell, on a flat face. So small a cell can space the heads unevenly, which overstates a layer's crowding. A real layer has disordered chains, domains and pinholes, and may rebuild the face, as thiolates do on Cu, Ag and Au by binding adatoms. The search started from the stated form of the head, with acidic protons free to move, so another form may be lower. No barrier to forming the layer, or to its falling apart, was calculated. The energies leave out the entropy that a gas loses on binding, and any solvent, so they don't by themselves say which density forms. ", "face": {"name": "bare RuAl(110)", "made": "The slab was cut from the bulk crystal, with 4 atomic layers. The lowest 2 are held at the bulk's places. It keeps the lattice constants of r²SCAN+rVV10, and was relaxed again in each layer's own cell.", "caveat": "In r²SCAN+rVV10 this slab is slightly lower with weak magnetic moments, which may be an artefact of the functional."}, "molecule": {"formula": "C₁₂H₂₇O₃P", "smiles": "OP(=O)(O)CCCCCCCCCCCC", "R": "dodecyl"}, "equation": "R–PO(OH)₂ → RPO₃H* + ½ H₂", "notation": "* marks what is on the face, and a negative energy is downhill from the clean face and the gas. A tilt is from the face's normal, and the thickness runs from the clean face's highest atom to each molecule's highest, both other than H, and is averaged over the cell's molecules. The change of work function is that of the vacuum level over the face, against that under the slab.", "layers": [{"molecules_per_nm²": 3.99, "area_per_molecule_Å²": 25.1, "molecules_in_the_cell": 1, "k_points": "9×9", "energy_of_the_equation_per_molecule_eV": {"rev-vdW-DF2": -2.81, "r²SCAN+rVV10": -2.79, "optB88-vdW": -3.39, "BEEF-vdW": -2.37}, "energy_per_area_in_rev-vdW-DF2_eV_per_nm²": -11.2, "work_function_of_the_clean_slab_eV": {"rev-vdW-DF2": 4.97, "r²SCAN+rVV10": 4.81, "optB88-vdW": 4.92, "BEEF-vdW": 4.91}, "tilt_of_each_tail_degrees": [45], "thickness_Å": 14.4, "gauche_bonds_within_the_cell's_tails": 0, "each_molecule's_bonds_to_the_face_Å": ["O–Al 1.89, O–Al 1.92"], "packings_relaxed_with_the_potential": 240, "DFT's_other_packings_above_it_eV_per_molecule": [0.0, 0.12]}, {"molecules_per_nm²": 3.19, "area_per_molecule_Å²": 31.3, "molecules_in_the_cell": 2, "k_points": "4×8", "energy_of_the_equation_per_molecule_eV": {"rev-vdW-DF2": -2.91, "r²SCAN+rVV10": -3.0, "optB88-vdW": -3.44, "BEEF-vdW": -2.36}, "energy_per_area_in_rev-vdW-DF2_eV_per_nm²": -9.3, "work_function_of_the_clean_slab_eV": {"rev-vdW-DF2": 4.97, "r²SCAN+rVV10": 4.82, "optB88-vdW": 4.92, "BEEF-vdW": 4.91}, "tilt_of_each_tail_degrees": [57, 57], "thickness_Å": 11.6, "gauche_bonds_within_the_cell's_tails": 0, "each_molecule's_bonds_to_the_face_Å": ["O–Al 1.88, O–Al 1.90", "O–Ru 2.22, O–Ru 2.23"], "packings_relaxed_with_the_potential": 236, "DFT's_other_packings_above_it_eV_per_molecule": [0.04, 0.07, 0.07, 0.12]}], "between_the_densities": {"molecules_per_nm²_with_the_lowest_energy_per_molecule": {"rev-vdW-DF2": 3.19, "r²SCAN+rVV10": 3.19, "optB88-vdW": 3.19, "BEEF-vdW": 3.99}, "one_density_is_within_0.05_eV_of_the_lowest_in_every_method": true, "energy_of_each_added_molecule_eV": {"from 3.19 to 3.99 per nm²": {"rev-vdW-DF2": -2.4, "r²SCAN+rVV10": -2.0, "optB88-vdW": -3.2, "BEEF-vdW": -2.4}}, "note": "An added molecule's energy is a small difference between two layers, which magnifies their errors several times."}, "structure_of_one_layer": {"molecules_per_nm²": 3.99, "cell_Å": [[-2.977, 4.21, 0.0], [-2.977, -4.21, 0.0], [0.0, 0.0, 42.0]], "atoms_Å": ["Ru -2.98 2.10 1.00 held", "Al -4.47 0.00 1.00 held", "Ru 0.00 0.00 3.10 held", "Al -1.49 -2.10 3.10 held", "Ru -2.98 -2.09 5.31", "Al -1.49 0.02 5.15", "Ru -3.05 -0.04 7.15", "Al -1.50 1.97 7.61", "Ru -2.98 -2.10 1.00 held", "Al -1.49 0.00 1.00 held", "Ru -2.98 0.00 3.10 held", "Al -1.49 2.10 3.10 held", "Ru -2.97 2.13 5.27", "Al -4.47 0.03 5.10", "Ru -2.90 -4.29 7.17", "Al -1.47 -2.09 7.58", "O -4.26 -2.20 9.52", "P -2.95 -1.89 10.27", "O -1.69 -2.23 9.45", "O -2.89 -0.36 10.76", "C -2.92 -2.79 11.82", "C -1.64 -2.55 12.64", "C -1.52 -3.53 13.81", "C -0.14 -3.52 14.47", "C -0.05 -4.46 15.67", "C 1.36 -4.57 16.24", "C 1.44 -5.47 17.48", "C 2.86 -5.62 18.03", "C 2.92 -6.48 19.29", "C 4.33 -6.65 19.85", "C 4.38 -7.48 21.13", "C 5.79 -7.64 21.69", "H -2.66 0.30 10.06", "H -3.83 -2.52 12.39", "H -3.01 -3.85 11.54", "H -1.63 -1.51 13.01", "H -0.77 -2.67 11.98", "H -1.74 -4.55 13.45", "H -2.30 -3.30 14.57", "H 0.12 -2.49 14.78", "H 0.61 -3.81 13.71", "H -0.39 -5.47 15.37", "H -0.75 -4.12 16.46", "H 1.74 -3.56 16.50", "H 2.05 -4.95 15.46", "H 1.04 -6.47 17.23", "H 0.78 -5.07 18.27", "H 3.28 -4.62 18.25", "H 3.52 -6.05 17.25", "H 2.50 -7.48 19.07", "H 2.27 -6.04 20.06", "H 4.77 -5.65 20.05", "H 4.98 -7.11 19.09", "H 3.72 -7.01 21.89", "H 3.94 -8.48 20.93", "H 5.80 -8.27 22.60", "H 6.22 -6.66 21.96", "H 6.46 -8.11 20.95"]}, "run_times": ["rev-vdW-DF2 relaxation of a molecule in VASP, with the learned potential PET-MAD-S choosing the steps, 4 runs (43 atoms): 391 to 605 s each on 32 vCPUs (AMD EPYC, Intel Xeon).", "single points of a molecule in VASP, in rev-vdW-DF2, optB88-vdW, BEEF-vdW (43 atoms): 412 s on 32 vCPUs (AMD EPYC).", "single points of a molecule in VASP, in r²SCAN+rVV10 (43 atoms): 683 s on 32 vCPUs (AMD EPYC).", "rev-vdW-DF2 relaxation of a molecule in VASP, with the learned potential PET-MAD-S choosing the steps (2 atoms): 160 s on 8 vCPUs (AMD EPYC).", "single points of a molecule in VASP, in rev-vdW-DF2, optB88-vdW, BEEF-vdW (2 atoms): 206 s on 8 vCPUs (AMD EPYC).", "single points of a molecule in VASP, in r²SCAN+rVV10 (2 atoms): 183 s on 8 vCPUs (AMD EPYC).", "search over packings with the learned potential PET-MAD-S and D3, 6 runs (28 to 58 atoms): 119 to 351 s each on 16 vCPUs (AMD EPYC, Intel Xeon).", "rev-vdW-DF2 relaxation in VASP, with the learned potential PET-MAD-S choosing the steps, 8 runs (58 to 124 atoms): 1,282 to 7,021 s each on 32 vCPUs (AMD EPYC, Intel Xeon).", "rev-vdW-DF2 relaxation in VASP, with the learned potential PET-MAD-S choosing the steps, 6 runs (16 to 40 atoms): 523 to 2,367 s each on 16 vCPUs (AMD EPYC, Intel Xeon).", "single points in VASP, in rev-vdW-DF2, optB88-vdW, BEEF-vdW, 4 runs (58 to 124 atoms): 2,998 to 5,733 s each on 32 vCPUs (AMD EPYC).", "single points in VASP, in rev-vdW-DF2, optB88-vdW, BEEF-vdW, 4 runs (16 to 40 atoms): 1,184 to 2,850 s each on 16 vCPUs (AMD EPYC, Intel Xeon).", "single points in VASP, in r²SCAN+rVV10, 4 runs (16 to 124 atoms): 2,075 to 8,192 s each on 32 vCPUs (AMD EPYC).", "single points in VASP, in rev-vdW-DF2, with spin, 2 runs (58 to 124 atoms): 864 to 1,795 s each on 32 vCPUs (AMD EPYC, Intel Xeon).", "search over packings with the learned potential PET-MAD-S and D3, 6 runs (64 to 124 atoms): 296 to 698 s each on 32 vCPUs (AMD EPYC, Intel Xeon)."]}